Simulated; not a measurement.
{"formula": "Ba3CaRhO6", "space_group": "R-3c", "property": "orbital make-up of the electronic states", "method": {"name": "r²SCAN, with Löwdin's projections of the states", "program": "our DFT code", "known_error": "In our tests on 61 crystals, our DFT code and VASP agreed within 0.05 eV on a centre and 1 point on a share nine times in ten, but another choice of orbitals often changes a share by 10 to 60% of itself, and typically moves a centre by 0.1 eV, or by 0.3 for an early metal's d and 0.7 for a metal's p."}, "notes": ["Our DFT code projects the states on free atoms' orbitals, made orthogonal by Löwdin's method, and our own script averages over energy, so counts and shares are approximate.", "A shell's centre is the mean energy of the middle 80% of its filled states, over all its element's atoms, and its marks are the means around their 10% and 90% points. Its count includes its share of the bonds, so a formally empty shell has one too.", "What a shell has below the lowest energy that is counted, as in the 2s bands of N, O and F, is left out, so its count can be short.", "Energies are from the valence-band top, and states are counted down to −12 eV, or −17 for Ba 5p. A shell may have gaps between its marks, so its centre is a mean and needn't be a level. Weight in a distant band can pull a mark far out, and the centre too.", "The shares of the highest filled and the lowest empty state are means over any states that are degenerate with them. Those within 0.3 eV can differ, since a flatter band nearby can outweigh that state.", "The rest of the states lies in shells that aren't named, such as most elements' outer s, or in no orbital, as between the atoms. Most metals' empty p shells aren't projected on, so their neighbours' counts and shares take in part of that weight.", "The empty d shells of Ba and Ca are projected on for the shares, and not for the counts.", "The d shells of Ba and Ca are wide enough to take in part of the neighbours' states, so their weight in the filled states can be too high.", "These states are calculated without spin–orbit coupling, which would split Ba 5p.", "The remaining notes are on the crystal's structure and ground state.", "r²SCAN can choose the wrong magnetic order, or give one to a crystal that really has none."], "caution": "The crystal's structure or ground state is in some doubt; see the notes after the results.", "values": {"filled_shells": {"Ba 5p": {"electrons_per_atom": 5.8, "centre_eV": -11.62, "lower_mark_eV": -12.0, "upper_mark_eV": -10.5}, "Rh 4d": {"electrons_per_atom": 7.0, "centre_eV": -3.24, "lower_mark_eV": -5.1, "upper_mark_eV": -0.3}, "O 2p": {"electrons_per_atom": 5.2, "centre_eV": -2.54, "lower_mark_eV": -4.6, "upper_mark_eV": -1.1}}, "shares_within_0.3_eV_of_the_valence_band_top_percent": {"Rh 4d": 49, "O 2p": 43, "Ba 5d": 4, "Ca 3d": 1, "the rest": 3}, "shares_within_0.3_eV_of_the_conduction_band_bottom_percent": {"Rh 4d": 57, "O 2p": 35, "Ba 5d": 4, "Ca 3d": 1, "the rest": 3}, "shares_of_the_highest_filled_state_percent": {"O 2p": 47, "Rh 4d": 47, "Ba 5d": 3, "the rest": 2}, "shares_of_the_lowest_empty_state_percent": {"Rh 4d": 62, "O 2p": 28, "Ba 5d": 5, "Ca 3d": 2, "the rest": 3}, "other_spins_edge_below_the_valence_band_top_eV": 0.16, "other_spins_edge_above_the_conduction_band_bottom_eV": 2.22, "top_and_bottom_have_opposite_spins": false}, "structure": {"cell": {"a": 10.241, "c": 11.7}, "sites": [["Ba", "18e", 0.3634, 0, 0.25], ["Ca", "6a", 0, 0, 0.25], ["Rh", "6b", 0, 0, 0], ["O", "36f", 0.0186, 0.168, 0.3943]], "relaxed_in": "r²SCAN", "starting_structure": "a guess, made by putting other elements into another crystal's structure, and relaxing or resizing it with learned potentials"}, "ground_state": {"method": "r²SCAN", "program": "our DFT code", "energy_above_hull_meV_per_atom": 0, "magnetic_order": "ferromagnetic", "kind_of_order_is_decided_in_this_method": false}, "notes_on_the_results": {"notes": ["The highest energy at which Ba 5p holds most of the states is −11.15 eV, and the next band begins 5.80 eV above that.", "The remaining notes are on the crystal's structure and ground state.", "The magnetic order is undecided, since the lowest states are too close to rank with confidence.", "A distortion to a lower symmetry strains the crystal by up to 0.7% and shifts atoms by up to 0.04 Å, which is averaged out in the structure that is given.", "Without a U, the gap in r²SCAN of a compound with moments on an open d shell can be several times too narrow.", "The ground state leaves out spin–orbit coupling, which is strong on Rh, and can change or remove the moments, and with them the order and any gap."]}, "run_times": {"this_property": ["Our DFT code, r²SCAN single point with density of states, 2 runs (22 atoms, 4×4×4 k-mesh, 8×8×8 k-mesh for the density of states, spin-polarised): 1.8 min each on 16 vCPUs (AMD EPYC).", "Of these, the runs added for the analysis of the shells (methods run: r²SCAN) used 28 vCPU-minutes.", "Of these, the runs added for the analysis of the band edges (methods run: r²SCAN) used 28 vCPU-minutes.", "A calculation may also rest on runs that weren't added for it."]}}